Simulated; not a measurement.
{"series": "The ideal strength of hcp Ru in shear on (0 0 0 1) along [1 -1 0 0], by pressure", "what_changes": "the hydrostatic pressure", "about": "These values are gathered from the members' own records, and the series may have further members that aren't given here. A pair of members is compared in the methods that have both. The methods disagree on it if two put it in opposite orders, each by more than any stated margin, and it's otherwise too close to tell if one is within that margin. Signs are counted likewise. A percentage is null where the mean size is within the margin. Agreement between methods doesn't show that they're right.", "quantities": [{"quantity": "the peak stress, in GPa", "methods_and_checks": [{"for": ["-2 GPa", "4 GPa", "8 GPa"], "about": "The ideal strength is the first peak of the true stress against the engineering strain, along a path that keeps the cell's periodicity and the symmetry that the load leaves. It is an upper bound for a crystal with no defects, and real ones usually fail far below it. Each functional followed its own path in VASP 6.6.1 (a patched build). Values of this sort haven't been checked against measurements."}, {"for": ["0 GPa"], "about": "The ideal strength is the first peak of the true stress against the engineering strain, along a path that keeps the cell's periodicity and the symmetry that the load leaves. It is an upper bound for a crystal with no defects, and real ones usually fail far below it. Each functional followed its own path in VASP 6.6.1 (a patched build). On the cases calculated so far, the main method missed its check against published measurements, most of them taken from abstracts or at second hand: a crystal's lowest limit in shear differed from the stress at an indenter's first pop-in by 38% (1.9 GPa) at the median of 22 crystals, and was the higher in 12, and the order was right in 83% of the pairs whose measurements differ by over 30%."}], "members": [{"member": "-2 GPa", "r2SCAN": 17.4, "PBEsol": 18.1, "RPBE": 15.5}, {"member": "0 GPa", "r2SCAN": 17.8, "PBEsol": 18.5, "RPBE": 15.8}, {"member": "4 GPa", "r2SCAN": 18.5, "PBEsol": 19.2, "RPBE": 16.6}, {"member": "8 GPa", "r2SCAN": 19.2, "PBEsol": 19.9, "RPBE": 17.3}], "agreement": {"margin": 0.2, "all methods": {"on_each_member's_sign": {"agree": 4, "disagree": 0}, "on_each_pair's_order": {"agree": 6, "disagree": 0}}, "PBEsol against r2SCAN": {"on_each_member's_sign": {"agree": 4, "disagree": 0}, "on_each_pair's_order": {"agree": 6, "disagree": 0}, "mean_difference": 0.7, "mean_absolute_difference_as_percent_of_the_mean_size": 3.8, "mean_absolute_difference_in_changes_between_members_as_percent_of_their_mean_size": 0.0}, "RPBE against r2SCAN": {"on_each_member's_sign": {"agree": 4, "disagree": 0}, "on_each_pair's_order": {"agree": 6, "disagree": 0}, "mean_difference": -1.92, "mean_absolute_difference_as_percent_of_the_mean_size": 10.6, "mean_absolute_difference_in_changes_between_members_as_percent_of_their_mean_size": 4.9}}}, {"quantity": "the strain at the peak, in per cent", "methods_and_checks": [{"for": ["-2 GPa", "4 GPa", "8 GPa"], "about": "The ideal strength is the first peak of the true stress against the engineering strain, along a path that keeps the cell's periodicity and the symmetry that the load leaves. It is an upper bound for a crystal with no defects, and real ones usually fail far below it. Each functional followed its own path in VASP 6.6.1 (a patched build). Values of this sort haven't been checked against measurements."}, {"for": ["0 GPa"], "about": "The ideal strength is the first peak of the true stress against the engineering strain, along a path that keeps the cell's periodicity and the symmetry that the load leaves. It is an upper bound for a crystal with no defects, and real ones usually fail far below it. Each functional followed its own path in VASP 6.6.1 (a patched build). On the cases calculated so far, the main method missed its check against published measurements, most of them taken from abstracts or at second hand: a crystal's lowest limit in shear differed from the stress at an indenter's first pop-in by 38% (1.9 GPa) at the median of 22 crystals, and was the higher in 12, and the order was right in 83% of the pairs whose measurements differ by over 30%."}], "members": [{"member": "-2 GPa", "r2SCAN": 12.2, "PBEsol": 12.2, "RPBE": 12.2}, {"member": "0 GPa", "r2SCAN": 12.2, "PBEsol": 12.2, "RPBE": 12.2}, {"member": "4 GPa", "r2SCAN": 12.2, "PBEsol": 12.2, "RPBE": 12.2}, {"member": "8 GPa", "r2SCAN": 12.2, "PBEsol": 12.2, "RPBE": 12.2}], "agreement": {"margin": 2.0, "all methods": {"on_each_member's_sign": {"agree": 4, "disagree": 0}, "on_each_pair's_order": {"agree": 0, "disagree": 0, "too_close_to_tell": 6}}, "PBEsol against r2SCAN": {"on_each_member's_sign": {"agree": 4, "disagree": 0}, "on_each_pair's_order": {"agree": 0, "disagree": 0, "too_close_to_tell": 6}, "mean_difference": 0.0, "mean_absolute_difference_as_percent_of_the_mean_size": 0.0, "mean_absolute_difference_in_changes_between_members_as_percent_of_their_mean_size": null}, "RPBE against r2SCAN": {"on_each_member's_sign": {"agree": 4, "disagree": 0}, "on_each_pair's_order": {"agree": 0, "disagree": 0, "too_close_to_tell": 6}, "mean_difference": 0.0, "mean_absolute_difference_as_percent_of_the_mean_size": 0.0, "mean_absolute_difference_in_changes_between_members_as_percent_of_their_mean_size": null}}}]}